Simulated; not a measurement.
{"material": "P6₃/mmc NiSb(0001) on R-3m YOF(0001)", "family": "metals on semiconductors and insulators", "design": {"substrate": "YOF", "film": "NiSb", "fit": 1}, "method": "One abrupt interface between two stoichiometric slabs in vacuum, at 0 K, with the film strained to the substrate. Indices are on the axes of each space group's standard setting. Each crystal was relaxed beforehand in r²SCAN+rVV10 in VASP. The learned potential PET-MAD ranked its faces and endings, and with D3 chose the arrangement, and but for magnetic metals and some other magnets set the film's thinning and inner displacements and each slab's far face, which DFT holds as they are. r²SCAN+rVV10 in our DFT code (PAW, 480 eV, dipole correction) relaxed up to 6 Å on each side of the interface, and the same atoms of each slab alone, for up to three pairs of endings. The values are those of the pair with the highest work of separation less the cost of its two cuts, which is the potential's less what the bare slabs gain in DFT. Band edges are those of the unstrained bulk crystals in HSE06, plus any spin–orbit shift from r²SCAN in VASP, lined up by the atoms' potentials in each slab's middle, and followed to the interface along any field there.", "check_against_measurements": {"summary": "The barriers were compared with published measurements on 249 pairs, whatever face was measured and with a pair's two barriers related by its measured gap, and were 0.45 eV off for electrons and 0.53 for holes (root mean square), with the largest misses on wide gaps. Their differences between two substrates under one metal beat predicting none, though for electrons only narrowly without the gaps of over 5 eV, but those between two metals on one substrate didn't: they were 0.44 eV off against 0.38, though 70% of those measured at 0.2 eV or more had the right sign. The works were compared with those of 62 pairs, mostly from liquid drops on ceramics or glass and then raised by 28% (the median by which the solid metals' calculated surface energies exceed their liquids' measured surface tensions), and were 0.76 J/m² too high on average, most of all on nitrides, SiC and diamond, and their differences were worse than predicting none (1.04 against 0.54 J/m²). The dipole is unchecked. Where two metals' barriers were calculated to differ by 0.65 eV or more, the measured difference was typically a third of that, so a ranking of metals is the calculation's, and may not hold in real contacts. The 25 electron barriers that were calculated at 0.6 eV or less, with 1.5 eV or more for holes, were 0.5 eV too low on average. About a fifth of the library was added after this comparison: most of its magnets, ordered alloys and semimetals, every crystal of over 24 atoms, and those with Pr, Nd or a noble gas. Eleven electron barriers with those metals, seven of them Cr's, were then 0.77 eV off, or 0.43 without Cr on BN, which was 2.2 eV too low. Three more were stopped unfinished.", "properties": {"electron barrier": {"bar": "missed, with an error in a change of substrate of 0.63 eV, against a bar of 0.40 and 1.31 for predicting no change", "least_change_taken_as_resolved": "0.65 eV"}, "hole barrier": {"bar": "missed, with an error in a change of substrate of 0.80 eV, against a bar of 0.40 and 1.71 for predicting no change", "least_change_taken_as_resolved": "0.8 eV"}}, "failed": {"a barrier's change between two metals on one substrate": "an error of 0.44 eV, against a bar of 0.40 and 0.38 for predicting no change", "work of separation": "an error in a change of 1.04 J/m², against a bar of 0.45 and 0.54 for predicting no change"}}, "known_limit": "Against measurements of liquid metals on crystals with a gap, this method's works of separation did worse than predicting no change. They are those of ideal, clean faces, and can be many times the measured ones, above all on diamond, SiC and nitrides. Our DFT code often warns that a k-mesh, which is shifted off Γ, lacks the crystal's symmetry. For 107 bulk crystals with that warning, the HSE06 gaps were within 0.1 eV of VASP's. Its effect on the slabs is untested.", "warnings": ["Nothing tests how far the two crystals would react in time, or whether this interface could be grown. Other faces, endings or oxygen contents can give very different values."], "substrate": {"formula": "YOF", "space_group": "R-3m", "lattice_lengths_A": [3.786, 3.786, 18.832], "face": "(0001)", "cells_in_the_ending": 1, "outer_planes_before_relaxing": "F, Y at 1.0 Å, O at 1.6 Å", "on_the_relaxed_bare_face": "each element's outermost atom lies at a depth of 0.0 Å for F, 1.1 Å for Y and 1.6 Å for O", "hse06_gap_eV": 6.66, "r2scan_rvv10_gap_without_spin_orbit_coupling_eV": 5.47, "spin_orbit_coupling_included": true, "bare_ionisation_energy_eV": 7.53, "bare_electron_affinity_eV": 0.87}, "film": {"formula": "NiSb", "space_group": "P6_3/mmc", "lattice_lengths_A": [3.915, 3.915, 5.102], "face": "(0001)", "cells_in_the_ending": 1, "outer_planes_before_relaxing": "Ni, Sb at 1.3 Å, Ni at 2.6 Å", "on_the_relaxed_bare_face": "each element's outermost atom lies at a depth of 0.0 Å for Ni and 1.0 Å for Sb", "note": "The lattice lengths are the unstrained crystal's, and the bare levels the strained film's.", "bare_work_function_eV": 4.52}, "fit": "1 cell of NiSb(0001) on 1 of YOF(0001), with [1-210] along [1-210], in 12.4 Å² and 28 atoms; the film is strained by −3.3% and −3.3% in the plane and +3.9% along its normal", "values": {"electron_barrier_eV": 1.89, "hole_barrier_eV": 4.77, "work_of_separation_J_per_m2": 0.9, "shortest_distance_across_A": 2.01, "interface_dipole_eV": 1.76}, "standard_errors": {}, "definitions": {"electron_barrier_eV": "The substrate's conduction edge less the Fermi level.", "hole_barrier_eV": "The Fermi level less the substrate's valence edge.", "work_of_separation_J_per_m2": "The energy to part the interface into two relaxed slabs, with the film still strained.", "shortest_distance_across_A": "The shortest distance between an atom of the substrate and one of the film.", "interface_dipole_eV": "How far joining raises the film's levels against the substrate's, from where a common vacuum level puts them."}, "search": ["the learned potential PET-MAD, with D3's dispersion, relaxed 32 placings of 2 pairs of endings, and has a work of separation of 1.31 J/m² for this one", "YOF ends, before relaxing and in one cell of its face, in F, Y at 1.0 Å, O at 1.6 Å", "NiSb ends, before relaxing and in one cell of its face, in Ni, Sb at 1.3 Å, Ni at 2.6 Å"], "other_endings": ["in the same DFT with NiSb ending in Sb, Ni at 1.3 Å, Sb at 2.6 Å, which ranks 0.51 J/m² behind: electron barrier 4.06 eV, hole barrier 2.60 eV, dipole −0.08 eV and work of separation 0.39 J/m², with a bare work function of 4.85 eV for NiSb and Sb–F nearest across (its joined cell's furthest atom, of Ni, moved 0.07 Å)"], "bonding": "shortest distance across 2.01 Å (Ni–F, the film's atom first); contacts within 1.17 times their covalent radii and 0.7 Å of both atoms' shortest: Ni–F 8.1 per nm² at 2.01 Å", "structure": {"cell_A": [[3.786, 0.0, 0.0], [-1.893, 3.279, 0.0], [0.0, 0.0, 44.8]], "symbols": "F Y O O Y F F Y O O Y F F Y O O Y F Sb Ni Sb Ni Sb Ni Sb Ni Sb Ni", "substrate_atoms": 18, "positions_from_the_learned_potential_A": [[1.9, 1.1, 6.85], [0.0, 2.19, 7.92], [0.0, 0.0, 8.49], [0.0, 2.19, 10.17], [3.79, 0.0, 10.73], [1.89, 1.09, 11.79], [1.89, 3.28, 13.15], [1.89, 1.09, 14.2], [0.0, 2.19, 14.75], [1.89, 1.09, 16.47], [0.0, 2.19, 17.02], [0.0, 0.0, 18.07], [0.0, 2.19, 19.48], [-0.0, 0.0, 20.46], [1.89, 1.09, 21.06], [0.0, 0.0, 22.77], [1.89, 1.09, 23.27], [0.0, 2.19, 24.37], [1.9, 1.09, 37.95], [0.01, 2.18, 36.62], [-1.89, 3.28, 35.38], [0.01, 2.18, 34.01], [1.9, 1.09, 32.72], [0.01, 2.18, 31.39], [-1.89, 3.27, 30.1], [0.0, 2.18, 28.79], [1.9, 1.09, 27.42], [0.01, 2.18, 26.32]], "relaxed_positions_A": [[1.9, 1.1, 6.85], [0.0, 2.19, 7.92], [0.0, 0.0, 8.49], [0.0, 2.19, 10.17], [3.79, 0.0, 10.73], [1.89, 1.09, 11.79], [1.89, 3.28, 13.15], [1.89, 1.09, 14.2], [0.0, 2.19, 14.75], [1.89, 1.09, 16.47], [0.0, 2.19, 17.02], [0.0, 0.0, 18.07], [-0.0, 2.19, 19.44], [-0.0, 0.0, 20.48], [1.89, 1.09, 21.04], [-0.0, 0.0, 22.73], [1.89, 1.09, 23.3], [-0.0, 2.19, 24.26], [1.91, 1.08, 37.94], [0.02, 2.18, 36.61], [-1.88, 3.27, 35.38], [0.02, 2.18, 34.01], [1.91, 1.08, 32.72], [0.02, 2.18, 31.39], [-1.88, 3.27, 30.08], [0.01, 2.18, 28.77], [1.91, 1.08, 27.37], [0.02, 2.18, 26.27]], "largest_force_eV_per_A": 0.006}, "run_times": ["structure search with the learned potential PET-MAD and D3 (28 atoms): 70 s on 16 vCPUs (AMD EPYC).", "r²SCAN+rVV10 potentials and edges of a bulk crystal in our DFT code (6 atoms): 11 s on 16 vCPUs (AMD EPYC).", "HSE06 band edges of a bulk crystal in our DFT code (6 atoms): 9 s on 16 vCPUs (AMD EPYC).", "r²SCAN+rVV10 relaxation of a slab in our DFT code, 5 runs (10 to 28 atoms): 17 to 108 s each on 16 vCPUs (AMD EPYC, Intel Xeon).", "r²SCAN+rVV10 single point of a slab in our DFT code, 5 runs (10 to 28 atoms): 9 to 74 s each on 16 vCPUs (AMD EPYC, Intel Xeon)."]}